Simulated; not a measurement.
{"material": "Im-3m V(100) on I-42m Cu₂HgSiTe₄(001)", "family": "metals on semiconductors and insulators", "design": {"substrate": "Cu2HgSiTe4", "film": "V", "fit": 1}, "method": "One abrupt interface between two stoichiometric slabs in vacuum, at 0 K, with the film strained to the substrate. Indices are on the axes of each space group's standard setting. Each crystal was relaxed beforehand in r²SCAN+rVV10 in VASP. The learned potential PET-MAD ranked its faces and endings, and with D3 chose the arrangement, and but for magnetic metals and some other magnets set the film's thinning and inner displacements and each slab's far face, which DFT holds as they are. r²SCAN+rVV10 in our DFT code (PAW, 480 eV, dipole correction) relaxed up to 6 Å on each side of the interface, and the same atoms of each slab alone, for up to three pairs of endings. The values are those of the pair with the highest work of separation less the cost of its two cuts, which is the potential's less what the bare slabs gain in DFT. Band edges are those of the unstrained bulk crystals in HSE06, plus any spin–orbit shift from r²SCAN in VASP, lined up by the atoms' potentials in each slab's middle, and followed to the interface along any field there.", "check_against_measurements": {"summary": "The barriers were compared with published measurements on 249 pairs, whatever face was measured and with a pair's two barriers related by its measured gap, and were 0.45 eV off for electrons and 0.53 for holes (root mean square), with the largest misses on wide gaps. Their differences between two substrates under one metal beat predicting none, though for electrons only narrowly without the gaps of over 5 eV, but those between two metals on one substrate didn't: they were 0.44 eV off against 0.38, though 70% of those measured at 0.2 eV or more had the right sign. The works were compared with those of 62 pairs, mostly from liquid drops on ceramics or glass and then raised by 28% (the median by which the solid metals' calculated surface energies exceed their liquids' measured surface tensions), and were 0.76 J/m² too high on average, most of all on nitrides, SiC and diamond, and their differences were worse than predicting none (1.04 against 0.54 J/m²). The dipole is unchecked. Where two metals' barriers were calculated to differ by 0.65 eV or more, the measured difference was typically a third of that, so a ranking of metals is the calculation's, and may not hold in real contacts. The 25 electron barriers that were calculated at 0.6 eV or less, with 1.5 eV or more for holes, were 0.5 eV too low on average. About a fifth of the library was added after this comparison: most of its magnets, ordered alloys and semimetals, every crystal of over 24 atoms, and those with Pr, Nd or a noble gas. Eleven electron barriers with those metals, seven of them Cr's, were then 0.77 eV off, or 0.43 without Cr on BN, which was 2.2 eV too low. Three more were stopped unfinished.", "properties": {"electron barrier": {"bar": "missed, with an error in a change of substrate of 0.63 eV, against a bar of 0.40 and 1.31 for predicting no change", "least_change_taken_as_resolved": "0.65 eV"}, "hole barrier": {"bar": "missed, with an error in a change of substrate of 0.80 eV, against a bar of 0.40 and 1.71 for predicting no change", "least_change_taken_as_resolved": "0.8 eV"}}, "failed": {"a barrier's change between two metals on one substrate": "an error of 0.44 eV, against a bar of 0.40 and 0.38 for predicting no change", "work of separation": "an error in a change of 1.04 J/m², against a bar of 0.45 and 0.54 for predicting no change"}}, "warnings": ["Spin–orbit coupling may close or invert Cu₂HgSiTe₄'s gap, which these edges don't allow for, so they may be out by a few tenths of an eV.", "V is taken to have no magnetic order, and so has no spin here, whether or not r²SCAN would give it a moment.", "Nothing tests how far the two crystals would react in time, or whether this interface could be grown. Other faces, endings or oxygen contents can give very different values."], "caution": "Some of these results are doubtful; see the notes after them.", "substrate": {"formula": "Cu2HgSiTe4", "space_group": "I-42m", "lattice_lengths_A": [6.121, 6.121, 11.793], "face": "(001)", "cells_in_the_ending": 1, "outer_planes_before_relaxing": "Cu, Te₂ at 1.4 Å, HgSi at 2.9 Å (the cut goes through a plane of Cu₂, and leaves it partly filled, with Cu)", "on_the_relaxed_bare_face": "each element's outermost atom lies at a depth of 0.0 Å for Te, 1.0 Å for Cu, 1.5 Å for Hg and 1.7 Å for Si", "hse06_gap_eV": 0.69, "r2scan_rvv10_gap_without_spin_orbit_coupling_eV": 0.3, "spin_orbit_coupling_included": true, "bare_ionisation_energy_eV": 5.03, "bare_electron_affinity_eV": 4.34}, "film": {"formula": "V", "space_group": "Im-3m", "lattice_lengths_A": [2.979, 2.979, 2.979], "face": "(100)", "cells_in_the_ending": 1, "outer_planes_before_relaxing": "V, V at 1.5 Å, V at 3.0 Å", "note": "The lattice lengths are the unstrained crystal's, and the bare levels the strained film's.", "bare_work_function_eV": 3.75}, "fit": "4 cells of V(100) on 1 of Cu₂HgSiTe₄(001), with [010] along [100], in 37.5 Å² and 64 atoms; the film is strained by +2.7% and +2.7% in the plane and −2.6% along its normal", "values": {"electron_barrier_eV": 0.59, "hole_barrier_eV": 0.1, "work_of_separation_J_per_m2": 3.01, "shortest_distance_across_A": 2.66, "interface_dipole_eV": -1.18}, "standard_errors": {"electron_barrier_eV": 0.2, "hole_barrier_eV": 0.2, "interface_dipole_eV": 0.2}, "definitions": {"electron_barrier_eV": "The substrate's conduction edge less the Fermi level.", "hole_barrier_eV": "The Fermi level less the substrate's valence edge.", "work_of_separation_J_per_m2": "The energy to part the interface into two relaxed slabs, with the film still strained.", "shortest_distance_across_A": "The shortest distance between an atom of the substrate and one of the film.", "interface_dipole_eV": "How far joining raises the film's levels against the substrate's, from where a common vacuum level puts them.", "standard_errors": "Rough allowances for tied endings, a field in a slab, charge in r²SCAN's bands or a semimetal's gap on the k-mesh. They aren't statistical, and leave out the method's own error."}, "search": ["the learned potential PET-MAD, with D3's dispersion, relaxed 32 placings, and has a work of separation of 3.17 J/m² for this one", "Cu₂HgSiTe₄ ends, before relaxing and in one cell of its face, in Cu, Te₂ at 1.4 Å, HgSi at 2.9 Å (the cut goes through a plane of Cu₂, and leaves it partly filled, with Cu)"], "other_endings": [], "bonding": "shortest distance across 2.66 Å (V–Cu, the film's atom first); contacts within 1.17 times their covalent radii and 0.7 Å of both atoms' shortest: V–Cu 13.3 per nm² at 2.66–2.78 Å, V–Te 26.7 per nm² at 2.68–2.95 Å", "structure": {"cell_A": [[6.121, 0.0, 0.0], [0.0, 6.121, 0.0], [0.0, 0.0, 46.08]], "symbols": "Cu Te Te Hg Si Te Te Cu Cu Te Te Hg Si Te Te Cu Cu Te Te Hg Si Te Te Cu Cu Te Te Hg Si Te Te Cu V V V V V V V V V V V V V V V V V V V V V V V V V V V V V V V V", "substrate_atoms": 32, "positions_from_the_learned_potential_A": [[3.06, 0.05, 6.63], [1.2, 4.62, 6.66], [4.97, 1.53, 6.66], [3.05, 3.05, 8.16], [6.12, 6.12, 8.33], [4.69, 4.71, 9.88], [1.43, 1.41, 9.89], [6.12, 3.06, 11.23], [3.06, 6.12, 11.23], [4.46, 1.66, 12.58], [1.66, 4.46, 12.58], [0.0, 0.0, 14.18], [3.06, 3.06, 14.18], [1.66, 1.66, 15.78], [4.46, 4.46, 15.78], [3.06, 0.0, 17.13], [0.0, 3.06, 17.13], [1.4, 4.72, 18.48], [4.72, 1.4, 18.48], [3.06, 3.06, 20.08], [0.0, 0.0, 20.08], [4.72, 4.72, 21.67], [1.4, 1.4, 21.67], [6.12, 3.06, 23.02], [3.06, 6.12, 23.02], [4.51, 1.62, 24.41], [1.62, 4.51, 24.41], [5.11, 5.1, 25.53], [3.34, 3.34, 25.95], [2.76, 6.04, 27.95], [6.04, 2.74, 27.94], [2.69, 2.69, 28.04], [2.86, 5.89, 39.45], [4.39, 1.31, 38.18], [2.86, 5.9, 36.71], [1.33, 1.31, 35.23], [2.86, 5.89, 33.83], [1.33, 1.31, 32.39], [2.87, 5.87, 30.89], [1.26, 1.25, 29.71], [5.92, 5.89, 39.45], [1.33, 1.31, 38.18], [5.92, 5.9, 36.71], [4.39, 1.31, 35.23], [5.91, 5.89, 33.83], [4.37, 1.31, 32.35], [5.88, 5.87, 30.89], [4.43, 1.28, 29.56], [2.86, 2.83, 39.45], [4.39, 4.37, 38.18], [2.86, 2.84, 36.71], [1.33, 4.37, 35.23], [2.86, 2.84, 33.82], [1.32, 4.35, 32.34], [2.86, 2.84, 30.83], [1.28, 4.42, 29.55], [5.92, 2.83, 39.45], [1.33, 4.37, 38.18], [5.92, 2.84, 36.71], [4.39, 4.37, 35.23], [5.91, 2.84, 33.83], [4.37, 4.35, 32.31], [5.88, 2.86, 30.9], [4.36, 4.35, 29.41]], "relaxed_positions_A": [[3.06, 0.05, 6.63], [1.2, 4.62, 6.66], [4.97, 1.53, 6.66], [3.05, 3.05, 8.16], [6.12, 6.12, 8.33], [4.69, 4.71, 9.88], [1.43, 1.41, 9.89], [6.12, 3.06, 11.23], [3.06, 6.12, 11.23], [4.46, 1.66, 12.58], [1.66, 4.46, 12.58], [0.0, 0.0, 14.18], [3.06, 3.06, 14.18], [1.66, 1.66, 15.78], [4.46, 4.46, 15.78], [3.06, 0.0, 17.13], [0.0, 3.06, 17.13], [1.4, 4.72, 18.48], [4.72, 1.4, 18.48], [3.06, 3.06, 20.08], [0.0, 0.0, 20.08], [4.72, 4.72, 21.67], [1.4, 1.4, 21.67], [6.12, 3.06, 23.02], [3.06, 6.12, 23.02], [4.51, 1.61, 24.39], [1.62, 4.51, 24.4], [5.09, 5.09, 25.54], [3.31, 3.31, 25.91], [2.79, 6.03, 27.98], [6.04, 2.78, 27.98], [2.75, 2.74, 28.09], [2.87, 5.9, 39.47], [4.4, 1.31, 38.2], [2.87, 5.91, 36.74], [1.34, 1.32, 35.25], [2.86, 5.9, 33.84], [1.33, 1.32, 32.41], [2.86, 5.89, 30.93], [1.27, 1.26, 29.72], [5.93, 5.9, 39.47], [1.34, 1.31, 38.2], [5.93, 5.91, 36.74], [4.4, 1.32, 35.25], [5.92, 5.9, 33.85], [4.37, 1.32, 32.35], [5.89, 5.88, 30.93], [4.44, 1.29, 29.61], [2.87, 2.84, 39.47], [4.4, 4.37, 38.2], [2.87, 2.85, 36.74], [1.34, 4.38, 35.25], [2.86, 2.85, 33.84], [1.33, 4.36, 32.35], [2.86, 2.85, 30.86], [1.3, 4.43, 29.61], [5.93, 2.84, 39.47], [1.34, 4.37, 38.2], [5.93, 2.85, 36.74], [4.4, 4.38, 35.25], [5.92, 2.84, 33.84], [4.37, 4.35, 32.32], [5.9, 2.85, 30.93], [4.39, 4.38, 29.48]], "largest_force_eV_per_A": 0.013}, "notes_on_the_results": {"known_limit": "Against measurements of liquid metals on crystals with a gap, this method's works of separation did worse than predicting no change. They are those of ideal, clean faces, and can be many times the measured ones, above all on diamond, SiC and nitrides. Our DFT code often warns that a k-mesh, which is shifted off Γ, lacks the crystal's symmetry. For 107 bulk crystals with that warning, the HSE06 gaps were within 0.1 eV of VASP's. Its effect on the slabs is untested. ", "warnings": ["Cu₂HgSiTe₄'s bare levels, and so the dipole, are those of its partly filled plane, and may be far from a real surface's. So may the line-up, where the crystals hardly bond.", "The Fermi level has reached r²SCAN's own valence band, whose carriers hold it back, so the barriers are less sure. The edges are read just behind the relaxed atoms.", "The joined cell has rearranged, moving an atom of Te in Cu₂HgSiTe₄ by 5.3 Å, and another search could end elsewhere.", "Alone, the slab of Cu₂HgSiTe₄ has rearranged, moving an atom of Cu by 2.4 Å. Its bare levels are that slab's, and the work is measured against it."]}, "run_times": ["structure search with the learned potential PET-MAD and D3 (64 atoms): 136 s on 16 vCPUs (AMD EPYC).", "r²SCAN+rVV10 potentials and edges of a bulk crystal in our DFT code (8 atoms): 10 s on 16 vCPUs (AMD EPYC).", "HSE06 band edges of a bulk crystal in our DFT code (8 atoms): 24 s on 16 vCPUs (AMD EPYC).", "r²SCAN+rVV10 relaxation of a slab in our DFT code, 3 runs (32 to 64 atoms): 55 to 276 s each on 16 vCPUs (AMD EPYC, Intel Xeon).", "r²SCAN+rVV10 single point of a slab in our DFT code, 3 runs (32 to 64 atoms): 16 to 378 s each on 16 vCPUs (AMD EPYC, Intel Xeon)."]}